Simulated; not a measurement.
{"material": "I4/mmm Ca₄As₂O(001) on P6₃mc AlN(10-10)", "family": "junctions of semiconductors and insulators", "design": {"substrate": "AlN", "film": "Ca4As2O", "fit": 1}, "method": "One abrupt interface between two stoichiometric slabs in vacuum, at 0 K, with the film strained to the substrate. Indices are on the axes of each space group's standard setting. Each crystal was relaxed beforehand in r²SCAN+rVV10 in VASP. The learned potential PET-MAD ranked its faces and endings, and with D3 chose the arrangement, and but for magnetic metals and some other magnets set the film's thinning and inner displacements and each slab's far face, which DFT holds as they are. r²SCAN+rVV10 in our DFT code (PAW, 480 eV, dipole correction) relaxed up to 6 Å on each side of the interface, and the same atoms of each slab alone, for up to three pairs of endings. The values are those of the pair with the highest work of separation less the cost of its two cuts, which is the potential's less what the bare slabs gain in DFT. Band edges are those of the unstrained bulk crystals in HSE06, plus any spin–orbit shift from r²SCAN in VASP, lined up by the atoms' potentials in each slab's middle, and followed to the interface along any field there.", "check_against_measurements": {"summary": "The valence offsets were compared with published measurements on 103 pairs, whatever face was measured, and the conduction offsets on 40, many of them derived from measured gaps. They were 0.91 and 0.93 eV off (root mean square). Half of the valence offsets were within 0.38 eV, but 19 missed by over 1 eV, and the worst by 3.9 eV. Sorted afterwards, those with a face that is said to be made neutral by a partly filled plane, or with a warning of a field, did no better than predicting no change, and those with a gap of over 6 eV were about 1.2 eV off. The work and the dipole are unchecked. About a fifth of the library was added after this comparison: most of its magnets, ordered alloys and semimetals, every crystal of over 24 atoms, and those with Pr, Nd or a noble gas.", "properties": {"valence offset": {"bar": "missed, with a mean error in a change of 0.92 eV, against a bar of 0.35 and 1.76 for predicting no change", "least_change_taken_as_resolved": "0.95 eV"}, "conduction offset": {"bar": "missed, with a mean error in a change of 0.70 eV, against a bar of 0.35 and 1.42 for predicting no change", "least_change_taken_as_resolved": "0.95 eV"}}}, "known_limit": "Our DFT code often warns that a k-mesh, which is shifted off Γ, lacks the crystal's symmetry. For 107 bulk crystals with that warning, the HSE06 gaps were within 0.1 eV of VASP's. Its effect on the slabs is untested.", "warnings": ["Nothing tests how far the two crystals would react in time, or whether this interface could be grown. Other faces, endings or oxygen contents can give very different values."], "substrate": {"formula": "AlN", "space_group": "P6_3mc", "lattice_lengths_A": [3.102, 3.102, 4.972], "face": "(10-10)", "cells_in_the_ending": 1, "outer_planes_before_relaxing": "AlN, AlN at 0.9 Å, AlN at 2.7 Å", "on_the_relaxed_bare_face": "each element's outermost atom lies at a depth of 0.0 Å for N and 0.2 Å for Al", "hse06_gap_eV": 5.64, "r2scan_rvv10_gap_without_spin_orbit_coupling_eV": 4.88, "spin_orbit_coupling_included": false, "bare_ionisation_energy_eV": 6.85, "bare_electron_affinity_eV": 1.21}, "film": {"formula": "Ca4As2O", "space_group": "I4/mmm", "lattice_lengths_A": [4.53, 4.53, 15.358], "face": "(001)", "cells_in_the_ending": 1, "outer_planes_before_relaxing": "Ca, As at 0.5 Å, Ca₂O at 2.6 Å", "on_the_relaxed_bare_face": "each element's outermost atom lies at a depth of 0.0 Å for Ca, 0.4 Å for As and 2.5 Å for O", "note": "The lattice lengths are the unstrained crystal's, and the bare levels the strained film's.", "hse06_gap_eV": 1.86, "r2scan_rvv10_gap_without_spin_orbit_coupling_eV": 1.55, "spin_orbit_coupling_included": true, "bare_ionisation_energy_eV": 3.91, "bare_electron_affinity_eV": 2.05}, "fit": "3 cells of Ca₄As₂O(001) on 4 of AlN(10-10), with [1-10] along [1-210], in 61.7 Å² and 175 atoms; the film is strained by +3.5% and −3.2% in the plane and +0.2% along its normal", "values": {"valence_offset_eV": 2.09, "conduction_offset_eV": -1.69, "work_of_separation_J_per_m2": 1.11, "shortest_distance_across_A": 2.32, "interface_dipole_eV": -0.85, "alignment": "straddling (type I), with the lower conduction edge in Ca₄As₂O and the higher valence edge in Ca₄As₂O"}, "standard_errors": {}, "definitions": {"valence_offset_eV": "The film's valence edge less the substrate's.", "conduction_offset_eV": "The film's conduction edge less the substrate's.", "work_of_separation_J_per_m2": "The energy to part the interface into two relaxed slabs, with the film still strained.", "shortest_distance_across_A": "The shortest distance between an atom of the substrate and one of the film.", "interface_dipole_eV": "How far joining raises the film's levels against the substrate's, from where a common vacuum level puts them."}, "search": ["the learned potential PET-MAD, with D3's dispersion, relaxed 32 placings, and has a work of separation of 1.22 J/m² for this one", "AlN ends, before relaxing and in one cell of its face, in AlN, AlN at 0.9 Å, AlN at 2.7 Å", "Ca₄As₂O ends, before relaxing and in one cell of its face, in Ca, As at 0.5 Å, Ca₂O at 2.6 Å"], "other_endings": [], "bonding": "shortest distance across 2.32 Å (Ca–N, the film's atom first); contacts within 1.17 times their covalent radii and 0.7 Å of both atoms' shortest: Ca–N 4.9 per nm² at 2.32–2.54 Å, As–Al 3.2 per nm² at 2.63–2.75 Å, Ca–Al 3.2 per nm² at 2.94–3.02 Å", "structure": {"cell_A": [[-6.203, 0.0, 0.0], [-3.102, -9.944, 0.0], [0.0, 0.0, 53.76]], "symbols": "Al N Al N Al N Al N Al N Al N Al N Al N Al N Al N Al N Al N Al N Al N Al N Al N Al N Al N Al N Al N Al N Al N Al N Al N Al N Al N Al N Al N Al N Al N Al N Al N Al N Al N Al N Al N Al N Al N Al N Al N Al N Al N Al N Al N Al N Al N Al N Al N Al N Al N Al N Al N Al N Al N Al N Al N Ca As Ca Ca O As Ca Ca As Ca Ca O As Ca Ca As Ca Ca O As Ca Ca As Ca Ca O As Ca Ca As Ca Ca O As Ca Ca As Ca Ca O As Ca Ca As Ca Ca O As Ca Ca As Ca Ca O As Ca Ca As Ca Ca O As Ca", "substrate_atoms": 112, "positions_from_the_learned_potential_A": [[-3.1, -0.13, 7.22], [-3.1, -1.88, 7.03], [-4.65, -2.47, 7.79], [-4.65, -4.37, 7.86], [-4.65, -0.02, 9.7], [-4.65, -1.91, 9.67], [-6.2, -2.48, 10.55], [-6.2, -4.39, 10.55], [-3.1, -0.01, 12.35], [-3.1, -1.91, 12.35], [-4.65, -2.49, 13.24], [-4.65, -4.39, 13.24], [-4.65, -0.01, 15.03], [-4.65, -1.91, 15.03], [-6.2, -2.49, 15.93], [-6.2, -4.39, 15.93], [-3.1, -0.01, 17.72], [-3.1, -1.91, 17.72], [-4.65, -2.49, 18.61], [-4.65, -4.39, 18.61], [-7.75, -9.93, 20.39], [-4.65, -1.88, 20.4], [-6.16, -2.51, 21.27], [-6.17, -4.39, 21.29], [-6.23, -9.93, 23.12], [-3.14, -1.88, 23.12], [-4.64, -2.51, 24.08], [-4.65, -4.36, 24.01], [-6.21, -0.13, 7.22], [-6.2, -1.88, 7.03], [-1.55, -2.47, 7.79], [-1.55, -4.37, 7.86], [-1.55, -0.02, 9.7], [-1.55, -1.91, 9.67], [-3.1, -2.48, 10.55], [-3.1, -4.39, 10.55], [-6.2, -0.01, 12.35], [-6.2, -1.91, 12.35], [-1.55, -2.49, 13.24], [-1.55, -4.39, 13.24], [-1.55, -0.01, 15.03], [-1.55, -1.91, 15.03], [-3.1, -2.49, 15.93], [-3.1, -4.39, 15.93], [-6.2, -0.01, 17.72], [-6.2, -1.91, 17.72], [-1.55, -2.49, 18.61], [-1.55, -4.39, 18.61], [-1.55, -0.01, 20.41], [-1.55, -1.92, 20.44], [-3.14, -2.51, 21.27], [-3.13, -4.39, 21.28], [-9.27, -9.92, 23.11], [-6.16, -1.88, 23.14], [-1.55, -2.7, 23.52], [-1.56, -4.43, 23.73], [-3.1, -5.11, 7.22], [-3.1, -6.86, 7.03], [-4.65, -7.44, 7.79], [-4.65, -9.34, 7.86], [-4.65, -4.99, 9.7], [-4.65, -6.88, 9.67], [-6.2, -7.45, 10.55], [-6.2, -9.36, 10.55], [-3.1, -4.98, 12.35], [-3.1, -6.88, 12.35], [-4.65, -7.47, 13.24], [-4.65, -9.36, 13.24], [-4.65, -4.98, 15.03], [-4.65, -6.88, 15.03], [-6.2, -7.47, 15.93], [-6.2, -9.36, 15.93], [-3.1, -4.98, 17.72], [-3.1, -6.88, 17.72], [-4.65, -7.47, 18.61], [-4.65, -9.36, 18.61], [-4.65, -4.98, 20.38], [-4.65, -6.87, 20.39], [-6.17, -7.48, 21.27], [-6.21, -9.36, 21.3], [-3.16, -4.98, 23.1], [-3.19, -6.88, 23.11], [-4.64, -7.67, 24.06], [-4.65, -9.49, 23.93], [-6.21, -5.11, 7.22], [-6.2, -6.86, 7.03], [-7.75, -7.44, 7.79], [-7.76, -9.34, 7.86], [-7.76, -4.99, 9.7], [-7.76, -6.88, 9.67], [-3.1, -7.45, 10.55], [-3.1, -9.36, 10.55], [-6.2, -4.98, 12.35], [-6.2, -6.88, 12.35], [-7.75, -7.47, 13.24], [-7.75, -9.36, 13.24], [-7.75, -4.98, 15.03], [-7.75, -6.88, 15.03], [-3.1, -7.47, 15.93], [-3.1, -9.36, 15.93], [-6.2, -4.98, 17.72], [-6.2, -6.88, 17.72], [-7.75, -7.47, 18.61], [-7.75, -9.36, 18.61], [-7.75, -4.96, 20.42], [-7.75, -6.88, 20.45], [-3.13, -7.48, 21.27], [-3.09, -9.36, 21.3], [-6.14, -4.98, 23.12], [-6.11, -6.88, 23.13], [-7.76, -7.45, 23.6], [-7.75, -9.22, 23.98], [-4.55, -4.91, 46.73], [-7.66, -4.92, 46.33], [-6.11, -6.58, 44.22], [-6.11, -3.26, 44.21], [-4.56, -4.92, 44.26], [-7.66, -4.92, 42.12], [-4.55, -4.92, 41.58], [-7.66, -4.92, 39.17], [-4.55, -4.92, 38.63], [-6.11, -3.26, 36.53], [-6.11, -6.57, 36.53], [-7.66, -4.91, 36.53], [-4.56, -4.92, 34.43], [-7.66, -4.92, 33.89], [-4.55, -4.92, 31.47], [-7.66, -4.92, 30.94], [-6.12, -6.54, 28.88], [-6.14, -3.28, 28.77], [-4.55, -4.89, 28.95], [-7.65, -5.1, 26.81], [-4.55, -4.92, 26.25], [-7.66, -8.22, 46.73], [-4.55, -8.24, 46.33], [-9.21, -9.89, 44.22], [-3.01, -6.58, 44.21], [-7.66, -8.23, 44.26], [-4.56, -8.23, 42.12], [-7.66, -8.23, 41.58], [-4.55, -8.23, 39.17], [-7.66, -8.23, 38.63], [-3.0, -6.57, 36.53], [-9.21, -9.89, 36.53], [-4.56, -8.23, 36.53], [-7.66, -8.23, 34.43], [-4.55, -8.23, 33.89], [-7.66, -8.23, 31.47], [-4.55, -8.23, 30.94], [-9.21, -9.92, 28.95], [-2.99, -6.54, 28.88], [-7.66, -8.29, 28.86], [-4.56, -7.98, 26.73], [-7.65, -8.45, 26.37], [-1.45, -1.59, 46.73], [-4.55, -1.61, 46.33], [-3.0, -3.26, 44.22], [-6.11, -9.89, 44.21], [-1.45, -1.6, 44.26], [-4.56, -1.6, 42.12], [-1.45, -1.6, 41.58], [-4.55, -1.6, 39.17], [-1.45, -1.6, 38.63], [-6.11, -9.89, 36.53], [-3.0, -3.26, 36.53], [-4.56, -1.6, 36.53], [-1.45, -1.6, 34.43], [-4.55, -1.6, 33.89], [-1.45, -1.6, 31.47], [-4.55, -1.6, 30.94], [-2.97, -3.27, 28.77], [-6.1, -9.91, 28.95], [-1.45, -1.57, 29.0], [-4.55, -1.65, 26.61], [-1.44, -0.82, 25.9]], "relaxed_positions_A": [[-3.1, -0.13, 7.22], [-3.1, -1.88, 7.03], [-4.65, -2.47, 7.79], [-4.65, -4.37, 7.86], [-4.65, -0.02, 9.7], [-4.65, -1.91, 9.67], [-6.2, -2.48, 10.55], [-6.2, -4.39, 10.55], [-3.1, -0.01, 12.35], [-3.1, -1.91, 12.35], [-4.65, -2.49, 13.24], [-4.65, -4.39, 13.24], [-4.65, -0.01, 15.03], [-4.65, -1.91, 15.03], [-6.2, -2.49, 15.93], [-6.2, -4.39, 15.93], [-3.1, -0.01, 17.72], [-3.1, -1.91, 17.72], [-4.65, -2.49, 18.61], [-4.65, -4.39, 18.61], [-7.75, -9.92, 20.41], [-4.65, -1.87, 20.39], [-6.16, -2.49, 21.29], [-6.17, -4.38, 21.28], [-6.24, -9.89, 23.13], [-3.15, -1.86, 23.12], [-4.64, -2.51, 24.11], [-4.64, -4.35, 24.02], [-6.21, -0.13, 7.22], [-6.2, -1.88, 7.03], [-1.55, -2.47, 7.79], [-1.55, -4.37, 7.86], [-1.55, -0.02, 9.7], [-1.55, -1.91, 9.67], [-3.1, -2.48, 10.55], [-3.1, -4.39, 10.55], [-6.2, -0.01, 12.35], [-6.2, -1.91, 12.35], [-1.55, -2.49, 13.24], [-1.55, -4.39, 13.24], [-1.55, -0.01, 15.03], [-1.55, -1.91, 15.03], [-3.1, -2.49, 15.93], [-3.1, -4.39, 15.93], [-6.2, -0.01, 17.72], [-6.2, -1.91, 17.72], [-1.55, -2.49, 18.61], [-1.55, -4.39, 18.61], [-1.55, 0.0, 20.43], [-1.55, -1.91, 20.44], [-3.14, -2.49, 21.28], [-3.13, -4.38, 21.27], [-9.26, -9.89, 23.13], [-6.15, -1.86, 23.14], [-1.55, -2.66, 23.53], [-1.55, -4.38, 23.74], [-3.1, -5.11, 7.22], [-3.1, -6.86, 7.03], [-4.65, -7.44, 7.79], [-4.65, -9.34, 7.86], [-4.65, -4.99, 9.7], [-4.65, -6.88, 9.67], [-6.2, -7.45, 10.55], [-6.2, -9.36, 10.55], [-3.1, -4.98, 12.35], [-3.1, -6.88, 12.35], [-4.65, -7.47, 13.24], [-4.65, -9.36, 13.24], [-4.65, -4.98, 15.03], [-4.65, -6.88, 15.03], [-6.2, -7.47, 15.93], [-6.2, -9.36, 15.93], [-3.1, -4.98, 17.72], [-3.1, -6.88, 17.72], [-4.65, -7.47, 18.61], [-4.65, -9.36, 18.61], [-4.65, -4.98, 20.39], [-4.65, -6.88, 20.4], [-6.18, -7.46, 21.3], [-6.21, -9.35, 21.3], [-3.15, -4.95, 23.11], [-3.18, -6.85, 23.12], [-4.64, -7.64, 24.05], [-4.65, -9.46, 23.91], [-6.21, -5.11, 7.22], [-6.2, -6.86, 7.03], [-7.75, -7.44, 7.79], [-7.76, -9.34, 7.86], [-7.76, -4.99, 9.7], [-7.76, -6.88, 9.67], [-3.1, -7.45, 10.55], [-3.1, -9.36, 10.55], [-6.2, -4.98, 12.35], [-6.2, -6.88, 12.35], [-7.75, -7.47, 13.24], [-7.75, -9.36, 13.24], [-7.75, -4.98, 15.03], [-7.75, -6.88, 15.03], [-3.1, -7.47, 15.93], [-3.1, -9.36, 15.93], [-6.2, -4.98, 17.72], [-6.2, -6.88, 17.72], [-7.75, -7.47, 18.61], [-7.75, -9.36, 18.61], [-7.75, -4.96, 20.43], [-7.75, -6.87, 20.43], [-3.12, -7.46, 21.3], [-3.09, -9.35, 21.3], [-6.14, -4.95, 23.13], [-6.12, -6.85, 23.12], [-7.75, -7.35, 23.78], [-7.75, -9.17, 24.01], [-4.58, -5.04, 46.76], [-7.68, -5.06, 46.36], [-6.13, -6.71, 44.24], [-6.14, -3.4, 44.24], [-4.58, -5.05, 44.29], [-7.68, -5.05, 42.15], [-4.58, -5.05, 41.61], [-7.68, -5.05, 39.19], [-4.58, -5.05, 38.66], [-6.13, -3.39, 36.56], [-6.13, -6.71, 36.56], [-7.68, -5.05, 36.55], [-4.58, -5.05, 34.45], [-7.68, -5.05, 33.92], [-4.58, -5.05, 31.5], [-7.68, -5.05, 30.96], [-6.14, -6.68, 28.94], [-6.17, -3.41, 28.77], [-4.58, -5.0, 28.97], [-7.68, -5.41, 26.79], [-4.58, -5.02, 26.26], [-7.68, -8.36, 46.76], [-4.58, -8.37, 46.36], [-9.23, -10.02, 44.24], [-3.03, -6.71, 44.24], [-7.68, -8.36, 44.29], [-4.58, -8.36, 42.15], [-7.68, -8.36, 41.61], [-4.58, -8.36, 39.19], [-7.68, -8.37, 38.66], [-3.03, -6.71, 36.56], [-9.23, -10.02, 36.56], [-4.58, -8.36, 36.55], [-7.68, -8.36, 34.45], [-4.58, -8.36, 33.92], [-7.68, -8.36, 31.5], [-4.58, -8.37, 30.96], [-9.24, -10.05, 29.0], [-3.02, -6.68, 28.93], [-7.68, -8.43, 28.96], [-4.58, -8.04, 26.77], [-7.68, -8.53, 26.47], [-1.48, -1.73, 46.76], [-4.58, -1.74, 46.36], [-3.03, -3.4, 44.24], [-6.14, -10.02, 44.24], [-1.48, -1.74, 44.29], [-4.58, -1.74, 42.15], [-1.48, -1.73, 41.61], [-4.58, -1.74, 39.19], [-1.48, -1.74, 38.66], [-6.13, -10.02, 36.56], [-3.03, -3.39, 36.56], [-4.58, -1.73, 36.55], [-1.48, -1.74, 34.45], [-4.58, -1.73, 33.92], [-1.48, -1.74, 31.5], [-4.58, -1.74, 30.96], [-2.99, -3.4, 28.77], [-6.13, -10.05, 28.99], [-1.48, -1.72, 29.04], [-4.58, -1.74, 26.62], [-1.47, -0.76, 25.87]], "largest_force_eV_per_A": 0.075}, "run_times": ["structure search with the learned potential PET-MAD and D3 (175 atoms): 380 s on 16 vCPUs (AMD EPYC).", "r²SCAN+rVV10 potentials and edges of a bulk crystal in our DFT code, 2 runs (4 to 7 atoms): 4 to 5 s each on 16 vCPUs (AMD EPYC).", "HSE06 band edges of a bulk crystal in our DFT code, 2 runs (4 to 7 atoms): 8 to 9 s each on 16 vCPUs (AMD EPYC, Intel Xeon).", "r²SCAN+rVV10 relaxation of a slab in our DFT code, 3 runs (63 to 175 atoms): 35 to 618 s each on 16 vCPUs (AMD EPYC).", "r²SCAN+rVV10 single point of a slab in our DFT code, 3 runs (63 to 175 atoms): 25 to 131 s each on 16 vCPUs (AMD EPYC)."]}